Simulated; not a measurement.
{"material": "Fm-3m K₂Se(111) on I4/mmm Ca₄As₂O(001)", "family": "junctions of semiconductors and insulators", "design": {"substrate": "Ca4As2O", "film": "K2Se", "fit": 1}, "method": "One abrupt interface between two stoichiometric slabs in vacuum, at 0 K, with the film strained to the substrate. Indices are on the axes of each space group's standard setting. Each crystal was relaxed beforehand in r²SCAN+rVV10 in VASP. The learned potential PET-MAD ranked its faces and endings, and with D3 chose the arrangement, and but for magnetic metals and some other magnets set the film's thinning and inner displacements and each slab's far face, which DFT holds as they are. r²SCAN+rVV10 in our DFT code (PAW, 480 eV, dipole correction) relaxed up to 6 Å on each side of the interface, and the same atoms of each slab alone, for up to three pairs of endings. The values are those of the pair with the highest work of separation less the cost of its two cuts, which is the potential's less what the bare slabs gain in DFT. Band edges are those of the unstrained bulk crystals in HSE06, plus any spin–orbit shift from r²SCAN in VASP, lined up by the atoms' potentials in each slab's middle, and followed to the interface along any field there.", "check_against_measurements": {"summary": "The valence offsets were compared with published measurements on 103 pairs, whatever face was measured, and the conduction offsets on 40, many of them derived from measured gaps. They were 0.91 and 0.93 eV off (root mean square). Half of the valence offsets were within 0.38 eV, but 19 missed by over 1 eV, and the worst by 3.9 eV. Sorted afterwards, those with a face that is said to be made neutral by a partly filled plane, or with a warning of a field, did no better than predicting no change, and those with a gap of over 6 eV were about 1.2 eV off. The work and the dipole are unchecked. About a fifth of the library was added after this comparison: most of its magnets, ordered alloys and semimetals, every crystal of over 24 atoms, and those with Pr, Nd or a noble gas.", "properties": {"valence offset": {"bar": "missed, with a mean error in a change of 0.92 eV, against a bar of 0.35 and 1.76 for predicting no change", "least_change_taken_as_resolved": "0.95 eV"}, "conduction offset": {"bar": "missed, with a mean error in a change of 0.70 eV, against a bar of 0.35 and 1.42 for predicting no change", "least_change_taken_as_resolved": "0.95 eV"}}}, "known_limit": "Our DFT code often warns that a k-mesh, which is shifted off Γ, lacks the crystal's symmetry. For 107 bulk crystals with that warning, the HSE06 gaps were within 0.1 eV of VASP's. Its effect on the slabs is untested.", "warnings": ["Nothing tests how far the two crystals would react in time, or whether this interface could be grown. Other faces, endings or oxygen contents can give very different values."], "substrate": {"formula": "Ca4As2O", "space_group": "I4/mmm", "lattice_lengths_A": [4.53, 4.53, 15.358], "face": "(001)", "cells_in_the_ending": 1, "outer_planes_before_relaxing": "Ca, As at 0.5 Å, Ca₂O at 2.6 Å", "on_the_relaxed_bare_face": "each element's outermost atom lies at a depth of 0.0 Å for Ca, 0.4 Å for As and 2.5 Å for O", "hse06_gap_eV": 1.86, "r2scan_rvv10_gap_without_spin_orbit_coupling_eV": 1.55, "spin_orbit_coupling_included": true, "bare_ionisation_energy_eV": 3.9, "bare_electron_affinity_eV": 2.05}, "film": {"formula": "K2Se", "space_group": "Fm-3m", "lattice_lengths_A": [7.636, 7.636, 7.636], "face": "(111)", "cells_in_the_ending": 1, "outer_planes_before_relaxing": "K, Se at 1.1 Å, K at 2.2 Å", "on_the_relaxed_bare_face": "each element's outermost atom lies at a depth of 0.0 Å for K and 1.1 Å for Se", "note": "The lattice lengths are the unstrained crystal's, and the bare levels the strained film's.", "hse06_gap_eV": 2.96, "r2scan_rvv10_gap_without_spin_orbit_coupling_eV": 2.48, "spin_orbit_coupling_included": true, "bare_ionisation_energy_eV": 3.64, "bare_electron_affinity_eV": 0.68}, "fit": "5 cells of K₂Se(111) on 6 of Ca₄As₂O(001), with [1-21] along [010], in 123.1 Å² and 201 atoms; the film is strained by +0.7% and −3.1% in the plane and +1.2% along its normal", "values": {"valence_offset_eV": -1.56, "conduction_offset_eV": -0.46, "work_of_separation_J_per_m2": 0.45, "shortest_distance_across_A": 3.15, "interface_dipole_eV": -1.83, "alignment": "staggered (type II), with the lower conduction edge in K₂Se and the higher valence edge in Ca₄As₂O"}, "standard_errors": {}, "definitions": {"valence_offset_eV": "The film's valence edge less the substrate's.", "conduction_offset_eV": "The film's conduction edge less the substrate's.", "work_of_separation_J_per_m2": "The energy to part the interface into two relaxed slabs, with the film still strained.", "shortest_distance_across_A": "The shortest distance between an atom of the substrate and one of the film.", "interface_dipole_eV": "How far joining raises the film's levels against the substrate's, from where a common vacuum level puts them."}, "search": ["the learned potential PET-MAD, with D3's dispersion, relaxed 32 placings, and has a work of separation of 0.55 J/m² for this one", "Ca₄As₂O ends, before relaxing and in one cell of its face, in Ca, As at 0.5 Å, Ca₂O at 2.6 Å", "K₂Se ends, before relaxing and in one cell of its face, in K, Se at 1.1 Å, K at 2.2 Å"], "other_endings": [], "bonding": "shortest distance across 3.15 Å (K–As, the film's atom first); contacts within 1.17 times their covalent radii and 0.7 Å of both atoms' shortest: K–As 4.9 per nm² at 3.15–3.60 Å, Se–Ca 2.4 per nm² at 3.17–3.21 Å, K–Ca 6.5 per nm² at 3.23–3.78 Å", "structure": {"cell_A": [[-9.061, 0.0, 0.0], [-4.53, -13.591, 0.0], [0.0, 0.0, 56.0]], "symbols": "Ca As Ca Ca O As Ca Ca As Ca Ca O As Ca Ca As Ca Ca O As Ca Ca As Ca Ca O As Ca Ca As Ca Ca O As Ca Ca As Ca Ca O As Ca Ca As Ca Ca O As Ca Ca As Ca Ca O As Ca Ca As Ca Ca O As Ca Ca As Ca Ca O As Ca Ca As Ca Ca O As Ca Ca As Ca Ca O As Ca Ca As Ca Ca O As Ca Ca As Ca Ca O As Ca Ca As Ca Ca O As Ca Ca As Ca Ca O As Ca Ca As Ca Ca O As Ca Ca As Ca Ca O As Ca K Se K K Se K K Se K K Se K K Se K K Se K K Se K K Se K K Se K K Se K K Se K K Se K K Se K K Se K K Se K K Se K K Se K K Se K K Se K K Se K K Se K K Se K K Se K K Se K K Se K", "substrate_atoms": 126, "positions_from_the_learned_potential_A": [[-9.06, -9.06, 6.7], [-6.8, -6.8, 7.11], [-6.8, -9.06, 9.22], [-9.06, -6.8, 9.22], [-9.06, -9.06, 9.17], [-6.8, -6.8, 11.32], [-9.06, -9.06, 11.85], [-6.8, -6.8, 14.27], [-9.06, -9.06, 14.79], [-9.06, -6.8, 16.9], [-6.8, -9.06, 16.9], [-6.8, -6.8, 16.9], [-4.53, -4.53, 19.0], [-6.8, -6.8, 19.53], [-9.06, -9.06, 21.94], [-6.8, -6.8, 22.47], [-6.79, -9.07, 24.59], [-9.08, -6.79, 24.47], [-9.07, -9.02, 24.66], [-6.79, -6.73, 26.6], [-4.62, -4.54, 27.27], [-9.06, -4.53, 6.7], [-6.8, -2.27, 7.11], [-6.8, -4.53, 9.22], [-9.06, -2.27, 9.22], [-9.06, -4.53, 9.17], [-6.8, -2.27, 11.32], [-9.06, -4.53, 11.85], [-6.8, -2.27, 14.27], [-9.06, -4.53, 14.79], [-9.06, -2.27, 16.9], [-6.8, -4.53, 16.9], [-6.8, -2.27, 16.9], [-4.53, -0.0, 19.0], [-6.8, -2.27, 19.53], [-9.06, -4.53, 21.94], [-6.8, -2.27, 22.47], [-6.75, -4.53, 24.47], [-9.09, -2.27, 24.46], [-9.04, -4.53, 24.59], [-6.78, -2.31, 26.59], [-9.11, -13.36, 27.32], [-4.53, -9.06, 6.7], [-2.27, -6.8, 7.11], [-11.33, -9.06, 9.22], [-4.53, -6.8, 9.22], [-4.53, -9.06, 9.17], [-2.27, -6.8, 11.32], [-4.53, -9.06, 11.85], [-11.33, -6.8, 14.27], [-4.53, -9.06, 14.79], [-4.53, -6.8, 16.9], [-11.33, -9.06, 16.9], [-11.33, -6.8, 16.9], [-9.06, -4.53, 19.0], [-11.33, -6.8, 19.53], [-4.53, -9.06, 21.94], [-11.33, -6.8, 22.47], [-11.34, -9.06, 24.66], [-4.51, -6.81, 24.63], [-4.53, -9.09, 24.64], [-2.28, -6.75, 26.75], [-8.88, -4.51, 26.93], [-4.53, -4.53, 6.7], [-2.27, -2.27, 7.11], [-2.27, -4.53, 9.22], [-4.53, -2.27, 9.22], [-4.53, -4.53, 9.17], [-2.27, -2.27, 11.32], [-4.53, -4.53, 11.85], [-2.27, -2.27, 14.27], [-4.53, -4.53, 14.79], [-4.53, -2.27, 16.9], [-2.27, -4.53, 16.9], [-2.27, -2.27, 16.9], [-0.0, -0.0, 19.0], [-2.27, -2.27, 19.53], [-4.53, -4.53, 21.94], [-2.27, -2.27, 22.47], [-2.29, -4.53, 24.62], [-4.5, -2.25, 24.62], [-4.52, -4.53, 24.51], [-2.27, -2.3, 26.75], [-8.97, -0.34, 27.12], [-9.06, -13.59, 6.7], [-6.8, -11.33, 7.11], [-6.8, -13.59, 9.22], [-9.06, -11.33, 9.22], [-4.53, -0.0, 9.17], [-6.8, -11.33, 11.32], [-9.06, -13.59, 11.85], [-6.8, -11.33, 14.27], [-9.06, -13.59, 14.79], [-9.06, -11.33, 16.9], [-6.8, -13.59, 16.9], [-6.8, -11.33, 16.9], [-4.53, -9.06, 19.0], [-6.8, -11.33, 19.53], [-9.06, -13.59, 21.94], [-6.8, -11.33, 22.47], [-6.81, -13.58, 24.65], [-9.08, -11.3, 24.62], [-9.06, -13.57, 24.55], [-6.85, -11.29, 26.71], [-4.57, -9.33, 27.28], [-13.59, -13.59, 6.7], [-11.33, -11.33, 7.11], [-11.33, -13.59, 9.22], [-4.53, -11.33, 9.22], [-0.0, -0.0, 9.17], [-11.33, -11.33, 11.32], [-13.59, -13.59, 11.85], [-11.33, -11.33, 14.27], [-13.59, -13.59, 14.79], [-4.53, -11.33, 16.9], [-11.33, -13.59, 16.9], [-11.33, -11.33, 16.9], [-9.06, -9.06, 19.0], [-11.33, -11.33, 19.53], [-13.59, -13.59, 21.94], [-11.33, -11.33, 22.47], [-6.78, -0.01, 24.56], [-4.54, -11.36, 24.6], [-9.06, -0.04, 24.66], [-11.39, -11.39, 26.7], [-8.99, -8.67, 27.19], [-6.21, -7.31, 49.3], [-7.7, -4.59, 48.18], [-4.65, -4.59, 47.02], [-7.73, -4.59, 44.85], [-4.69, -4.59, 43.72], [-6.18, -7.31, 42.58], [-4.71, -4.59, 40.39], [-6.2, -7.31, 39.26], [-7.69, -4.59, 38.12], [-6.22, -7.31, 35.93], [-7.71, -4.59, 34.8], [-4.66, -4.59, 33.73], [-7.85, -4.59, 31.56], [-4.75, -4.57, 30.38], [-6.27, -7.19, 29.67], [-10.74, -10.03, 49.3], [-3.17, -7.31, 48.18], [-9.18, -7.3, 47.02], [-3.2, -7.31, 44.85], [-9.22, -7.31, 43.72], [-10.71, -10.03, 42.58], [-9.24, -7.31, 40.39], [-10.73, -10.03, 39.26], [-3.16, -7.31, 38.12], [-10.75, -10.03, 35.93], [-3.18, -7.31, 34.8], [-9.2, -7.34, 33.73], [-3.18, -7.27, 31.46], [-9.25, -7.46, 30.38], [-10.81, -10.22, 29.61], [-6.21, -1.87, 49.3], [-12.23, -12.74, 48.18], [-9.18, -12.74, 47.02], [-12.26, -12.75, 44.85], [-9.22, -12.75, 43.72], [-6.18, -1.88, 42.58], [-9.24, -12.75, 40.39], [-6.2, -1.87, 39.26], [-12.22, -12.75, 38.12], [-6.22, -1.88, 35.93], [-12.24, -12.75, 34.8], [-9.19, -12.78, 33.72], [-12.3, -12.7, 31.54], [-9.26, -12.89, 30.38], [-6.29, -1.95, 29.68], [-6.21, -12.74, 49.3], [-7.7, -10.02, 48.18], [-4.65, -10.02, 47.02], [-7.73, -10.03, 44.85], [-4.69, -10.03, 43.72], [-6.18, -12.75, 42.58], [-4.71, -10.03, 40.39], [-6.2, -12.75, 39.26], [-7.69, -10.03, 38.12], [-6.22, -12.75, 35.93], [-7.71, -10.03, 34.8], [-4.66, -9.99, 33.72], [-7.77, -10.07, 31.54], [-4.73, -9.87, 30.39], [-6.27, -12.55, 29.6], [-1.68, -4.59, 49.3], [-3.17, -1.87, 48.18], [-9.18, -1.87, 47.02], [-3.2, -1.88, 44.85], [-9.22, -1.87, 43.72], [-1.65, -4.59, 42.58], [-9.24, -1.88, 40.39], [-1.67, -4.59, 39.26], [-3.16, -1.88, 38.12], [-1.69, -4.59, 35.93], [-3.18, -1.87, 34.8], [-9.2, -1.85, 33.74], [-3.18, -1.9, 31.47], [-9.25, -1.75, 30.43], [-1.78, -4.58, 29.48]], "relaxed_positions_A": [[-9.06, -9.06, 6.7], [-6.8, -6.8, 7.11], [-6.8, -9.06, 9.22], [-9.06, -6.8, 9.22], [-9.06, -9.06, 9.17], [-6.8, -6.8, 11.32], [-9.06, -9.06, 11.85], [-6.8, -6.8, 14.27], [-9.06, -9.06, 14.79], [-9.06, -6.8, 16.9], [-6.8, -9.06, 16.9], [-6.8, -6.8, 16.9], [-4.53, -4.53, 19.0], [-6.8, -6.8, 19.53], [-9.06, -9.06, 21.94], [-6.8, -6.8, 22.47], [-6.79, -9.06, 24.59], [-9.08, -6.79, 24.48], [-9.07, -9.02, 24.68], [-6.8, -6.72, 26.62], [-4.62, -4.54, 27.26], [-9.06, -4.53, 6.7], [-6.8, -2.27, 7.11], [-6.8, -4.53, 9.22], [-9.06, -2.27, 9.22], [-9.06, -4.53, 9.17], [-6.8, -2.27, 11.32], [-9.06, -4.53, 11.85], [-6.8, -2.27, 14.27], [-9.06, -4.53, 14.79], [-9.06, -2.27, 16.9], [-6.8, -4.53, 16.9], [-6.8, -2.27, 16.9], [-4.53, 0.0, 19.0], [-6.8, -2.27, 19.53], [-9.06, -4.53, 21.94], [-6.8, -2.27, 22.47], [-6.75, -4.53, 24.47], [-9.08, -2.27, 24.46], [-9.04, -4.53, 24.58], [-6.78, -2.32, 26.61], [-9.1, -13.36, 27.31], [-4.53, -9.06, 6.7], [-2.27, -6.8, 7.11], [-11.33, -9.06, 9.22], [-4.53, -6.8, 9.22], [-4.53, -9.06, 9.17], [-2.27, -6.8, 11.32], [-4.53, -9.06, 11.85], [-11.33, -6.8, 14.27], [-4.53, -9.06, 14.79], [-4.53, -6.8, 16.9], [-11.33, -9.06, 16.9], [-11.33, -6.8, 16.9], [-9.06, -4.53, 19.0], [-11.33, -6.8, 19.53], [-4.53, -9.06, 21.94], [-11.33, -6.8, 22.47], [-11.34, -9.07, 24.66], [-4.51, -6.81, 24.64], [-4.53, -9.09, 24.66], [-2.27, -6.75, 26.74], [-8.88, -4.5, 26.91], [-4.53, -4.53, 6.7], [-2.27, -2.27, 7.11], [-2.27, -4.53, 9.22], [-4.53, -2.27, 9.22], [-4.53, -4.53, 9.17], [-2.27, -2.27, 11.32], [-4.53, -4.53, 11.85], [-2.27, -2.27, 14.27], [-4.53, -4.53, 14.79], [-4.53, -2.27, 16.9], [-2.27, -4.53, 16.9], [-2.27, -2.27, 16.9], [0.0, 0.0, 19.0], [-2.27, -2.27, 19.53], [-4.53, -4.53, 21.94], [-2.27, -2.27, 22.47], [-2.29, -4.53, 24.61], [-4.5, -2.25, 24.63], [-4.52, -4.53, 24.52], [-2.26, -2.3, 26.74], [-8.96, -0.32, 27.1], [-9.06, -13.59, 6.7], [-6.8, -11.33, 7.11], [-6.8, -13.59, 9.22], [-9.06, -11.33, 9.22], [-4.53, -0.0, 9.17], [-6.8, -11.33, 11.32], [-9.06, -13.59, 11.85], [-6.8, -11.33, 14.27], [-9.06, -13.59, 14.79], [-9.06, -11.33, 16.9], [-6.8, -13.59, 16.9], [-6.8, -11.33, 16.9], [-4.53, -9.06, 19.0], [-6.8, -11.33, 19.53], [-9.06, -13.59, 21.94], [-6.8, -11.33, 22.47], [-6.81, -13.58, 24.65], [-9.07, -11.3, 24.62], [-9.06, -13.57, 24.59], [-6.86, -11.29, 26.71], [-4.56, -9.34, 27.28], [-13.59, -13.59, 6.7], [-11.33, -11.33, 7.11], [-11.33, -13.59, 9.22], [-4.53, -11.33, 9.22], [-0.0, -0.0, 9.17], [-11.33, -11.33, 11.32], [-13.59, -13.59, 11.85], [-11.33, -11.33, 14.27], [-13.59, -13.59, 14.79], [-4.53, -11.33, 16.9], [-11.33, -13.59, 16.9], [-11.33, -11.33, 16.9], [-9.06, -9.06, 19.0], [-11.33, -11.33, 19.53], [-13.59, -13.59, 21.94], [-11.33, -11.33, 22.47], [-6.78, -0.0, 24.56], [-4.54, -11.36, 24.6], [-9.06, -0.04, 24.67], [-11.39, -11.4, 26.7], [-8.98, -8.68, 27.18], [-6.22, -7.31, 49.37], [-7.71, -4.59, 48.26], [-4.66, -4.59, 47.1], [-7.75, -4.59, 44.93], [-4.7, -4.59, 43.79], [-6.19, -7.31, 42.66], [-4.72, -4.59, 40.47], [-6.21, -7.31, 39.33], [-7.7, -4.59, 38.2], [-6.24, -7.31, 36.01], [-7.72, -4.59, 34.87], [-4.68, -4.59, 33.73], [-7.85, -4.59, 31.57], [-4.74, -4.58, 30.44], [-6.27, -7.2, 29.69], [-10.75, -10.02, 49.37], [-3.18, -7.3, 48.26], [-9.19, -7.3, 47.1], [-3.21, -7.31, 44.93], [-9.23, -7.31, 43.79], [-10.72, -10.03, 42.66], [-9.26, -7.31, 40.47], [-10.74, -10.03, 39.33], [-3.17, -7.31, 38.2], [-10.77, -10.03, 36.01], [-3.19, -7.31, 34.87], [-9.21, -7.34, 33.74], [-3.19, -7.27, 31.48], [-9.25, -7.45, 30.46], [-10.8, -10.23, 29.63], [-6.22, -1.87, 49.37], [-12.24, -12.74, 48.26], [-9.19, -12.74, 47.1], [-12.28, -12.75, 44.93], [-9.23, -12.75, 43.79], [-6.19, -1.87, 42.66], [-9.26, -12.75, 40.47], [-6.21, -1.87, 39.33], [-12.23, -12.75, 38.2], [-6.24, -1.87, 36.01], [-12.25, -12.75, 34.87], [-9.2, -12.78, 33.74], [-12.31, -12.7, 31.56], [-9.25, -12.87, 30.44], [-6.29, -1.95, 29.7], [-6.22, -12.74, 49.37], [-7.71, -10.02, 48.26], [-4.66, -10.02, 47.1], [-7.75, -10.03, 44.93], [-4.7, -10.03, 43.79], [-6.19, -12.75, 42.66], [-4.72, -10.03, 40.47], [-6.21, -12.75, 39.33], [-7.7, -10.03, 38.2], [-6.24, -12.75, 36.01], [-7.72, -10.03, 34.87], [-4.67, -9.99, 33.74], [-7.77, -10.07, 31.55], [-4.72, -9.89, 30.44], [-6.26, -12.56, 29.62], [-1.69, -4.59, 49.37], [-3.18, -1.87, 48.26], [-9.19, -1.87, 47.1], [-3.21, -1.87, 44.93], [-9.23, -1.87, 43.79], [-1.66, -4.59, 42.66], [-9.26, -1.87, 40.47], [-1.68, -4.59, 39.33], [-3.17, -1.87, 38.2], [-1.7, -4.59, 36.01], [-3.19, -1.87, 34.87], [-9.21, -1.85, 33.77], [-3.19, -1.9, 31.49], [-9.25, -1.76, 30.52], [-1.78, -4.59, 29.48]], "largest_force_eV_per_A": 0.042}, "run_times": ["structure search with the learned potential PET-MAD and D3 (201 atoms): 321 s on 16 vCPUs (AMD EPYC).", "r²SCAN+rVV10 potentials and edges of a bulk crystal in our DFT code, 2 runs (3 to 7 atoms): 5 s each on 16 vCPUs (AMD EPYC).", "HSE06 band edges of a bulk crystal in our DFT code, 2 runs (3 to 7 atoms): 9 to 11 s each on 16 vCPUs (AMD EPYC).", "r²SCAN+rVV10 relaxation of a slab in our DFT code, 3 runs (75 to 201 atoms): 46 to 917 s each on 16 vCPUs (AMD EPYC).", "r²SCAN+rVV10 single point of a slab in our DFT code (201 atoms): 221 s on 60 vCPUs (AMD EPYC).", "r²SCAN+rVV10 single point of a slab in our DFT code, 2 runs (75 to 126 atoms): 95 to 153 s each on 16 vCPUs (AMD EPYC)."]}